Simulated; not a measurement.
{"material": "F-43m BP(110) on R-3m RbPrSe₂(10-14)", "family": "junctions of semiconductors and insulators", "design": {"substrate": "RbPrSe2", "film": "BP", "fit": 1}, "method": "One abrupt interface between two stoichiometric slabs in vacuum, at 0 K, with the film strained to the substrate. Indices are on the axes of each space group's standard setting. Each crystal was relaxed beforehand in r²SCAN+rVV10 in VASP. The learned potential PET-MAD ranked its faces and endings, and with D3 chose the arrangement, and but for magnetic metals and some other magnets set the film's thinning and inner displacements and each slab's far face, which DFT holds as they are. r²SCAN+rVV10 in our DFT code (PAW, 480 eV, dipole correction) relaxed up to 6 Å on each side of the interface, and the same atoms of each slab alone, for up to three pairs of endings. The values are those of the pair with the highest work of separation less the cost of its two cuts, which is the potential's less what the bare slabs gain in DFT. Band edges are those of the unstrained bulk crystals in HSE06, plus any spin–orbit shift from r²SCAN in VASP, lined up by the atoms' potentials in each slab's middle, and followed to the interface along any field there.", "check_against_measurements": {"summary": "The valence offsets were compared with published measurements on 103 pairs, whatever face was measured, and the conduction offsets on 40, many of them derived from measured gaps. They were 0.91 and 0.93 eV off (root mean square). Half of the valence offsets were within 0.38 eV, but 19 missed by over 1 eV, and the worst by 3.9 eV. Sorted afterwards, those with a face that is said to be made neutral by a partly filled plane, or with a warning of a field, did no better than predicting no change, and those with a gap of over 6 eV were about 1.2 eV off. The work and the dipole are unchecked. About a fifth of the library was added after this comparison: most of its magnets, ordered alloys and semimetals, every crystal of over 24 atoms, and those with Pr, Nd or a noble gas.", "properties": {"valence offset": {"bar": "missed, with a mean error in a change of 0.92 eV, against a bar of 0.35 and 1.76 for predicting no change", "least_change_taken_as_resolved": "0.95 eV"}, "conduction offset": {"bar": "missed, with a mean error in a change of 0.70 eV, against a bar of 0.35 and 1.42 for predicting no change", "least_change_taken_as_resolved": "0.95 eV"}}}, "known_limit": "Our DFT code often warns that a k-mesh, which is shifted off Γ, lacks the crystal's symmetry. For 107 bulk crystals with that warning, the HSE06 gaps were within 0.1 eV of VASP's. Its effect on the slabs is untested.", "warnings": ["The 4f electrons of Pr are held in the core, as for a trivalent atom, by pslibrary's PAW files with an added f projector that was set by agreement with VASP.", "In real RbPrSe₂, 4f levels can lie inside this gap, which may then be narrower, and neither code has them.", "Nothing tests how far the two crystals would react in time, or whether this interface could be grown. Other faces, endings or oxygen contents can give very different values."], "substrate": {"formula": "RbPrSe2", "space_group": "R-3m", "lattice_lengths_A": [4.378, 4.378, 23.768], "face": "(10-14)", "cells_in_the_ending": 1, "outer_planes_before_relaxing": "RbPrSe, Se at 0.4 Å", "on_the_relaxed_bare_face": "each element's outermost atom lies at a depth of 0.0 Å for Se, 0.0 Å for Rb and 0.4 Å for Pr", "hse06_gap_eV": 2.51, "r2scan_rvv10_gap_without_spin_orbit_coupling_eV": 2.19, "spin_orbit_coupling_included": true, "bare_ionisation_energy_eV": 4.96, "bare_electron_affinity_eV": 2.44}, "film": {"formula": "BP", "space_group": "F-43m", "lattice_lengths_A": [4.527, 4.527, 4.527], "face": "(110)", "cells_in_the_ending": 1, "outer_planes_before_relaxing": "BP, BP at 1.6 Å", "on_the_relaxed_bare_face": "each element's outermost atom lies at a depth of 0.0 Å for P and 0.5 Å for B", "note": "The lattice lengths are the unstrained crystal's, and the bare levels the strained film's.", "hse06_gap_eV": 1.95, "r2scan_rvv10_gap_without_spin_orbit_coupling_eV": 1.38, "spin_orbit_coupling_included": false, "bare_ionisation_energy_eV": 5.87, "bare_electron_affinity_eV": 3.92}, "fit": "3 cells of BP(110) on 1 of RbPrSe₂(10-14), with [001] along [1-210], in 41.1 Å² and 108 atoms; the film is strained by −2.1% and −3.3% in the plane and +1.1% along its normal", "values": {"valence_offset_eV": 0.97, "conduction_offset_eV": 0.41, "work_of_separation_J_per_m2": 0.68, "shortest_distance_across_A": 2.2, "interface_dipole_eV": 1.89, "alignment": "staggered (type II), with the lower conduction edge in RbPrSe₂ and the higher valence edge in BP"}, "standard_errors": {}, "definitions": {"valence_offset_eV": "The film's valence edge less the substrate's.", "conduction_offset_eV": "The film's conduction edge less the substrate's.", "work_of_separation_J_per_m2": "The energy to part the interface into two relaxed slabs, with the film still strained.", "shortest_distance_across_A": "The shortest distance between an atom of the substrate and one of the film.", "interface_dipole_eV": "How far joining raises the film's levels against the substrate's, from where a common vacuum level puts them."}, "search": ["the learned potential PET-MAD, with D3's dispersion, relaxed 32 placings, and has a work of separation of 0.73 J/m² for this one", "RbPrSe₂ ends, before relaxing and in one cell of its face, in RbPrSe, Se at 0.4 Å", "BP ends, before relaxing and in one cell of its face, in BP, BP at 1.6 Å", "the potential has no spin, and was given La in place of Pr"], "other_endings": [], "bonding": "shortest distance across 2.20 Å (B–Se, the film's atom first); contacts within 1.17 times their covalent radii and 0.7 Å of both atoms' shortest: B–Se 2.4 per nm² at 2.20 Å, P–Pr 4.9 per nm² at 2.92–3.58 Å, P–Rb 4.9 per nm² at 3.17–3.66 Å", "structure": {"cell_A": [[4.378, 0.0, 0.0], [0.0, 9.398, 0.0], [0.0, 0.0, 53.76]], "symbols": "Se Rb Pr Se Se Rb Pr Se Se Rb Pr Se Se Rb Pr Se Se Rb Pr Se Se Rb Pr Se B P B P B P B P B P B P B P B P B P B P B P B P B P B P B P B P B P B P B P B P B P B P B P B P B P B P B P B P B P B P B P B P B P B P B P B P B P B P B P B P B P B P", "substrate_atoms": 24, "positions_from_the_learned_potential_A": [[0.0, 1.78, 6.66], [2.19, 8.48, 6.73], [2.19, 3.69, 7.04], [0.0, 5.78, 7.05], [2.19, 3.83, 9.95], [0.0, 1.17, 10.06], [4.38, 5.93, 10.05], [2.18, 7.96, 10.24], [0.0, 5.93, 13.1], [2.19, 3.28, 13.29], [2.19, 7.98, 13.29], [0.0, 0.63, 13.49], [2.19, 7.97, 16.3], [0.0, 5.32, 16.49], [0.0, 0.62, 16.49], [2.19, 2.67, 16.68], [0.01, 0.64, 19.48], [2.19, 7.39, 19.8], [2.2, 2.73, 19.69], [0.01, 4.79, 20.07], [2.23, 2.47, 22.6], [4.36, 9.32, 22.82], [0.03, 4.37, 23.17], [2.34, 6.6, 23.75], [3.61, 5.26, 46.6], [2.68, 3.7, 47.1], [1.69, 3.69, 45.32], [0.59, 5.26, 45.29], [3.88, 5.26, 43.66], [2.76, 3.69, 43.68], [1.69, 3.7, 42.06], [0.58, 5.26, 42.06], [3.87, 5.26, 40.44], [2.76, 3.7, 40.44], [1.69, 3.7, 38.82], [0.58, 5.26, 38.82], [3.87, 5.26, 37.2], [2.76, 3.7, 37.2], [1.69, 3.7, 35.58], [0.58, 5.26, 35.58], [3.87, 5.26, 33.96], [2.76, 3.7, 33.96], [1.69, 3.7, 32.34], [0.58, 5.26, 32.34], [3.87, 5.27, 30.73], [2.77, 3.7, 30.74], [1.68, 3.69, 29.14], [0.57, 5.27, 29.12], [3.85, 5.27, 27.52], [2.79, 3.69, 27.53], [1.47, 3.69, 26.21], [0.53, 5.26, 25.88], [3.61, 8.4, 46.6], [2.68, 6.83, 47.1], [1.69, 6.83, 45.32], [0.59, 8.39, 45.29], [3.88, 8.39, 43.66], [2.76, 6.83, 43.68], [1.69, 6.83, 42.06], [0.58, 8.39, 42.06], [3.87, 8.39, 40.44], [2.76, 6.83, 40.44], [1.69, 6.83, 38.82], [0.58, 8.39, 38.82], [3.87, 8.39, 37.2], [2.76, 6.83, 37.2], [1.69, 6.83, 35.58], [0.58, 8.39, 35.58], [3.87, 8.39, 33.96], [2.76, 6.83, 33.96], [1.69, 6.83, 32.34], [0.58, 8.39, 32.34], [3.88, 8.39, 30.73], [2.76, 6.83, 30.71], [1.68, 6.83, 29.07], [0.57, 8.39, 29.1], [3.88, 8.39, 27.48], [2.76, 6.83, 27.4], [1.65, 6.81, 25.77], [0.53, 8.39, 25.8], [3.61, 2.13, 46.6], [2.68, 0.56, 47.1], [1.69, 0.56, 45.32], [0.59, 2.13, 45.29], [3.88, 2.13, 43.66], [2.76, 0.56, 43.68], [1.69, 0.56, 42.06], [0.58, 2.13, 42.06], [3.87, 2.13, 40.44], [2.76, 0.56, 40.44], [1.69, 0.56, 38.82], [0.58, 2.13, 38.82], [3.87, 2.13, 37.2], [2.76, 0.56, 37.2], [1.69, 0.56, 35.58], [0.58, 2.13, 35.58], [3.87, 2.13, 33.96], [2.76, 0.56, 33.96], [1.69, 0.56, 32.34], [0.58, 2.13, 32.34], [3.87, 2.13, 30.73], [2.77, 0.56, 30.73], [1.69, 0.56, 29.13], [0.58, 2.12, 29.12], [3.88, 2.13, 27.5], [2.78, 0.57, 27.5], [1.45, 0.57, 26.17], [0.51, 2.15, 25.73]], "relaxed_positions_A": [[0.0, 1.78, 6.66], [2.19, 8.48, 6.73], [2.19, 3.69, 7.04], [0.0, 5.78, 7.05], [2.19, 3.83, 9.95], [0.0, 1.17, 10.06], [4.38, 5.93, 10.05], [2.18, 7.96, 10.24], [0.0, 5.93, 13.1], [2.19, 3.28, 13.29], [2.19, 7.98, 13.29], [0.0, 0.63, 13.49], [2.19, 7.97, 16.3], [0.0, 5.32, 16.49], [0.0, 0.62, 16.49], [2.19, 2.67, 16.68], [-0.01, 0.66, 19.47], [2.17, 7.42, 19.81], [2.17, 2.73, 19.67], [-0.02, 4.8, 20.02], [2.16, 2.54, 22.59], [4.27, 9.37, 22.8], [-0.05, 4.44, 23.05], [2.25, 6.6, 23.65], [3.65, 5.23, 46.59], [2.71, 3.67, 47.09], [1.72, 3.66, 45.31], [0.62, 5.23, 45.28], [3.91, 5.23, 43.65], [2.8, 3.66, 43.67], [1.72, 3.67, 42.05], [0.61, 5.23, 42.05], [3.91, 5.23, 40.43], [2.8, 3.67, 40.43], [1.72, 3.67, 38.81], [0.61, 5.23, 38.81], [3.91, 5.23, 37.19], [2.8, 3.67, 37.19], [1.72, 3.67, 35.58], [0.61, 5.23, 35.57], [3.91, 5.23, 33.96], [2.8, 3.67, 33.96], [1.72, 3.67, 32.34], [0.61, 5.23, 32.34], [3.91, 5.24, 30.72], [2.8, 3.67, 30.73], [1.7, 3.67, 29.14], [0.6, 5.24, 29.1], [3.88, 5.23, 27.49], [2.81, 3.66, 27.53], [1.47, 3.65, 26.21], [0.53, 5.22, 25.81], [3.65, 8.37, 46.59], [2.71, 6.8, 47.09], [1.72, 6.8, 45.31], [0.62, 8.36, 45.28], [3.91, 8.36, 43.65], [2.8, 6.8, 43.67], [1.72, 6.8, 42.05], [0.61, 8.36, 42.05], [3.91, 8.36, 40.43], [2.8, 6.8, 40.43], [1.72, 6.8, 38.81], [0.61, 8.36, 38.81], [3.91, 8.36, 37.19], [2.8, 6.8, 37.19], [1.72, 6.8, 35.58], [0.61, 8.36, 35.57], [3.91, 8.36, 33.96], [2.8, 6.8, 33.96], [1.72, 6.8, 32.34], [0.61, 8.36, 32.34], [3.91, 8.36, 30.72], [2.79, 6.8, 30.7], [1.72, 6.8, 29.05], [0.6, 8.36, 29.08], [3.9, 8.37, 27.46], [2.79, 6.8, 27.38], [1.66, 6.79, 25.76], [0.52, 8.36, 25.73], [3.65, 2.1, 46.59], [2.71, 0.53, 47.09], [1.72, 0.53, 45.31], [0.62, 2.1, 45.28], [3.91, 2.1, 43.65], [2.8, 0.53, 43.67], [1.72, 0.53, 42.05], [0.61, 2.1, 42.05], [3.91, 2.1, 40.43], [2.8, 0.53, 40.43], [1.72, 0.53, 38.81], [0.61, 2.1, 38.81], [3.91, 2.1, 37.19], [2.8, 0.53, 37.19], [1.72, 0.53, 35.58], [0.61, 2.1, 35.57], [3.91, 2.1, 33.96], [2.8, 0.53, 33.96], [1.72, 0.53, 32.34], [0.61, 2.1, 32.34], [3.9, 2.1, 30.73], [2.8, 0.53, 30.73], [1.71, 0.53, 29.13], [0.61, 2.09, 29.11], [3.9, 2.1, 27.5], [2.8, 0.53, 27.5], [1.45, 0.53, 26.18], [0.49, 2.11, 25.72]], "largest_force_eV_per_A": 0.036}, "run_times": ["structure search with the learned potential PET-MAD and D3 (108 atoms): 257 s on 16 vCPUs (AMD EPYC).", "r²SCAN+rVV10 potentials and edges of a bulk crystal in our DFT code, 2 runs (2 to 4 atoms): 6 s each on 16 vCPUs (AMD EPYC, Intel Xeon).", "HSE06 band edges of a bulk crystal in our DFT code (4 atoms): 21 s on 16 vCPUs (AMD EPYC).", "HSE06 band edges of a bulk crystal in our DFT code (2 atoms): 7 s on 16 vCPUs (Intel Xeon).", "r²SCAN+rVV10 relaxation of a slab in our DFT code, 3 runs (24 to 108 atoms): 37 to 200 s each on 16 vCPUs (Intel Xeon).", "r²SCAN+rVV10 single point of a slab in our DFT code, 3 runs (24 to 108 atoms): 26 to 65 s each on 16 vCPUs (AMD EPYC, Intel Xeon)."]}